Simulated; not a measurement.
{"material": "amorphous Y₄₃Si₃₈Al₁₉ oxynitride with 10% N", "family": "silicate, aluminate and oxynitride glasses", "design": {"Al": 19, "Mg": 0, "Sr": 0, "La": 0, "Y": 43, "Sc": 0, "Ta": 0, "Ti": 0, "nitrogen": 10}, "nominal_atomic_percent": {"Y": 16.48, "Si": 14.56, "Al": 7.28, "O": 55.51, "N": 6.17}, "method": "One small cell of this glass, which a learned potential quenched from the melt. r²SCAN in the DFT code relaxed the atoms without spin, in a cell whose volume the potential had set, and HSE06 was run on the result. A gap lies between a cell's highest filled and lowest empty levels at Γ, so tail and defect states count. The formation energy is from the elements' crystals and O₂ and N₂ molecules, with no correction. The quench is many orders of magnitude faster than any real melt's, and the glass has no hydrogen or pores, so a deposited film may be denser or lighter. This composition may crystallise, unmix or lose nitrogen when it is really melted.", "check_against_measurements": "None of these values has been checked against measurements.", "atoms_in_the_cell": {"Al": 6, "N": 5, "O": 45, "Si": 12, "Y": 13}, "shows_crystalline_order": false, "formation_energy_ev_per_atom": -3.127, "r2scan_gap_ev": 3.953, "hse06_gap_ev": 4.878, "relaxation": {"converged": true, "steps": 8, "energy_change_ev": -0.113, "largest_force_left_ev_per_angstrom": 0.025}, "structure_from_the_learned_potential": {"cubic_cell_side_angstrom": 10.2, "positions_angstrom": {"Al": [[3.671, 2.009, 7.782], [2.815, 6.626, 3.335], [9.617, 1.756, 8.761], [8.899, 8.319, 1.148], [6.896, 5.617, 7.199], [6.552, 7.407, 9.665]], "N": [[7.38, 9.712, 5.937], [0.751, 5.591, 9.642], [4.772, 8.273, 6.066], [1.774, 7.228, 4.898], [1.433, 5.642, 2.313]], "O": [[4.208, 6.899, 2.118], [2.572, 1.479, 1.706], [8.95, 4.996, 2.069], [1.079, 3.334, 0.885], [0.719, 5.51, 6.768], [3.229, 4.573, 0.755], [9.831, 5.641, 4.425], [6.517, 4.765, 4.231], [3.494, 5.187, 4.236], [8.121, 4.548, 6.71], [2.312, 7.675, 0.424], [5.127, 2.699, 8.515], [5.16, 5.256, 6.989], [0.056, 0.506, 7.6], [7.552, 2.548, 2.801], [8.571, 2.494, 10.113], [0.612, 9.858, 4.297], [9.923, 8.096, 9.86], [7.427, 7.275, 1.011], [8.724, 9.87, 1.973], [4.538, 9.251, 0.781], [0.436, 1.063, 0.047], [0.329, 3.257, 8.148], [6.57, 2.3, 5.767], [2.758, 4.74, 8.103], [1.793, 7.62, 8.051], [4.669, 0.441, 4.655], [2.699, 1.919, 9.221], [2.87, 8.741, 3.242], [4.768, 2.814, 3.068], [0.653, 2.643, 3.776], [9.625, 7.514, 2.595], [6.861, 7.797, 4.205], [6.24, 4.226, 1.159], [4.8, 7.003, 9.752], [3.015, 2.511, 6.216], [2.537, 9.768, 5.811], [4.443, 0.417, 7.452], [8.94, 1.57, 5.391], [6.934, 5.753, 9.017], [9.62, 7.834, 5.951], [7.114, 8.972, 9.148], [7.166, 7.308, 6.868], [7.875, 1.234, 7.914], [5.777, 1.513, 1.15]], "Si": [[7.586, 1.164, 6.256], [1.168, 7.344, 9.49], [1.806, 1.874, 0.323], [3.916, 7.771, 0.729], [10.031, 5.946, 2.801], [6.112, 2.837, 2.071], [0.349, 6.584, 5.596], [1.127, 4.675, 8.128], [1.661, 4.917, 0.763], [4.213, 9.865, 5.992], [6.433, 8.273, 5.75], [1.902, 8.905, 4.53]], "Y": [[0.965, 1.433, 5.788], [2.516, 3.483, 3.031], [8.87, 8.987, 7.727], [8.345, 3.714, 4.772], [4.27, 0.368, 2.53], [8.393, 4.579, 0.012], [8.754, 9.137, 4.119], [6.296, 6.191, 2.744], [6.053, 0.771, 9.286], [9.431, 1.749, 1.923], [4.728, 4.623, 9.349], [3.309, 6.609, 6.702], [4.948, 3.649, 5.343]]}}, "structure_relaxed_by_dft": {"cubic_cell_side_angstrom": 10.2, "positions_angstrom": {"Al": [[3.65, 1.99, 7.781], [2.821, 6.65, 3.349], [9.621, 1.801, 8.773], [8.899, 8.31, 1.134], [6.919, 5.586, 7.153], [6.583, 7.371, 9.623]], "N": [[7.342, 9.709, 5.956], [0.764, 5.617, 9.637], [4.751, 8.261, 6.031], [1.757, 7.24, 4.899], [1.436, 5.643, 2.332]], "O": [[4.222, 6.883, 2.129], [2.537, 1.494, 1.738], [8.947, 4.947, 2.155], [1.091, 3.357, 0.914], [0.745, 5.522, 6.768], [3.232, 4.615, 0.727], [9.827, 5.652, 4.447], [6.529, 4.767, 4.246], [3.475, 5.212, 4.296], [8.173, 4.555, 6.668], [2.349, 7.66, 0.414], [5.122, 2.669, 8.504], [5.173, 5.224, 6.969], [0.084, 0.554, 7.626], [7.531, 2.528, 2.778], [8.565, 2.532, 10.115], [0.612, 9.86, 4.255], [9.963, 8.13, 9.859], [7.489, 7.179, 0.958], [8.678, 9.855, 1.967], [4.56, 9.238, 0.797], [0.419, 1.092, 0.067], [0.333, 3.289, 8.175], [6.595, 2.324, 5.781], [2.766, 4.739, 8.091], [1.799, 7.633, 8.038], [4.64, 0.472, 4.658], [2.702, 1.922, 9.247], [2.88, 8.727, 3.245], [4.762, 2.83, 3.047], [0.601, 2.687, 3.8], [9.604, 7.499, 2.592], [6.871, 7.794, 4.218], [6.241, 4.235, 1.155], [4.836, 6.991, 9.765], [2.983, 2.493, 6.226], [2.517, 9.772, 5.797], [4.426, 0.398, 7.445], [8.935, 1.511, 5.372], [6.954, 5.718, 8.971], [9.603, 7.851, 5.957], [7.163, 8.957, 9.179], [7.137, 7.295, 6.884], [7.877, 1.217, 7.917], [5.758, 1.525, 1.109]], "Si": [[7.584, 1.159, 6.257], [1.196, 7.366, 9.48], [1.803, 1.881, 0.339], [3.951, 7.754, 0.734], [10.025, 5.941, 2.829], [6.098, 2.831, 2.048], [0.339, 6.596, 5.615], [1.139, 4.69, 8.133], [1.664, 4.941, 0.763], [4.191, 9.86, 5.978], [6.422, 8.258, 5.767], [1.895, 8.907, 4.518]], "Y": [[0.967, 1.413, 5.778], [2.461, 3.499, 3.038], [8.891, 9.029, 7.733], [8.375, 3.695, 4.751], [4.267, 0.376, 2.527], [8.353, 4.62, 0.078], [8.73, 9.16, 4.143], [6.317, 6.187, 2.761], [6.038, 0.748, 9.262], [9.418, 1.749, 1.932], [4.73, 4.612, 9.313], [3.31, 6.571, 6.659], [4.948, 3.622, 5.306]]}}, "run_times": ["a learned potential's quench at 7 K/ps in LAMMPS, 4 melts to a run, 4 runs (397 to 402 atoms): 4,214 to 4,587 s each on 4 vCPUs (AMD EPYC).", "a learned potential's quench of 6 small cells in LAMMPS (81 atoms): 195 s on 4 vCPUs (AMD EPYC).", "r²SCAN relaxation, 6 runs (78 to 81 atoms): 33 to 79 s each on 16 vCPUs (Intel Xeon).", "r²SCAN single point, 6 runs (78 to 81 atoms): 9 to 16 s each on 16 vCPUs (Intel Xeon).", "HSE06 single point, 6 runs (78 to 81 atoms): 19 to 38 s each on 16 vCPUs (Intel Xeon)."]}